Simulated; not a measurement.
{"formula": "SiAsSe", "space_group": "Pnna", "property": "effective masses", "method": {"name": "r²SCAN+rVV10 without spin–orbit coupling or phonons, as the bare bands' conductivity masses, averaged over each edge's carriers at 300 K", "program": "The DFT code and BoltzTraP2 26.3.1", "known_error": "In our tests against HSE06 with spin–orbit coupling, r²SCAN's mean masses were 8% off for the electrons of 12 semiconductors and 13% off for the holes of nine, which were mostly too light."}, "notes": ["The layers lie in the ab plane.", "A carrier's mass is the harmonic mean over directions.", "The distance to the next band is the least at one k-point, among the states within 0.1 eV of the edge.", "Spin–orbit coupling splits a degenerate valence top, and can make the holes' density-of-states mass lighter.", "Coordinates of k are in the reciprocal axes of the conventional cell.", "The remaining notes are on the crystal's structure and ground state.", "The gap in r²SCAN+rVV10 is typically 20 to 30% too narrow, by our tests."], "caution": "Some of these results are doubtful; see the notes after them.", "structure": {"cell": {"a": 4.948, "b": 9.898, "c": 12.035}, "sites": [["Si", "4c", 0.25, 0, 0.2348], ["Si", "4d", 0.702, 0.25, 0.25], ["As", "8e", 0.0729, 0.5889, 0.8642], ["Se", "8e", 0.0638, 0.6531, 0.3846]], "relaxed_in": "r²SCAN+rVV10", "starting_structure": "a guess, made by putting other elements into another crystal's structure, and relaxing or resizing it with learned potentials"}, "values": {"electron_mass_mₑ": 1.0, "electron_masses_by_direction_mₑ": {"along a": 0.59, "along b": 1.3, "along c": 2.4}, "electron_mass_within_layers_mₑ": 0.81, "electron_density_of_states_mass_mₑ": 2.8, "effective_density_of_conduction_states_at_300_K_per_cm3": 1.2e+20, "conduction_bottom_at": "near k = (0.16, 0.19, 0)", "distance_to_the_next_conduction_band_eV": 0.0, "hole_mass_mₑ": 1.6, "hole_masses_by_direction_mₑ": {"along a": 1.4, "along c": 1.5, "along b": 2.2}, "hole_mass_within_layers_mₑ": 1.7, "hole_density_of_states_mass_mₑ": 3.7, "effective_density_of_valence_states_at_300_K_per_cm3": 1.8e+20, "valence_top_at": "zone-boundary point k = (0.5, 0.5, 0.5)", "distance_to_the_next_valence_band_eV": 0.0}, "ground_state": {"method": "r²SCAN+rVV10", "program": "dft", "energy_above_hull_meV_per_atom": 0, "magnetic_order": "none"}, "notes_on_the_results": {"notes": ["Two bands meet at the valence top.", "HSE06 puts the valence top near k = (0.34, 0, 0), so the holes' masses may differ from these."]}, "run_times": {"this_property": ["r²SCAN+rVV10 single point with band energies, 6 runs (24 atoms, 16 k-points): from 16 s (bands at 28 k-points) to 56 s (bands at 320 k-points) on 16 vCPUs (AMD EPYC), summing to 3.8 min.", "r²SCAN+rVV10 single point with band energies (24 atoms, 16 k-points, bands at 2 k-points): 16 s on 4 vCPUs (AMD EPYC).", "BoltzTraP2, band interpolation and Boltzmann transport (24 atoms, 12 bands, 680 irreducible k-points): 12 s on 4 vCPUs (AMD EPYC).", "Together these used 63 vCPU-minutes."]}}